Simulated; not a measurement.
{"formula": "SbP3O9", "space_group": "C222_1", "property": "Raman spectrum", "method": {"name": "harmonic modes at Γ, from force constants, Born charges and Raman tensors by perturbation theory in r²SCAN, with Placzek's formula for a powder's areas at 532 nm and 300 K, off resonance", "program": "The DFT code, with our own scripts for the modes, their symmetries and their areas", "known_error": "In our tests on 40 insulators, half of 110 measured Raman lines were met within 1.4%, and nine in ten within 7%; the line of largest area was the one that is measured strongest in 8 of 10 crystals (whose spectra we took from memory), and no efficiency was set against a measured one."}, "notes": ["Strongest means of largest area. Widths aren't calculated, and a narrow line may stand taller.", "Only a few kinds of bond are examined in naming a mode's motion, so it may also stretch others.", "Stability away from Γ wasn't calculated.", "The values leave out spin–orbit coupling.", "The remaining notes are on the crystal's structure and ground state.", "The gap in r²SCAN is typically 20 to 30% too narrow, by our tests.", "With spin–orbit coupling a gap in r²SCAN is usually too narrow, so it needn't be nearer the real one than the gap without."], "caution": "Some of these results are doubtful; see the notes after them.", "structure": {"cell": {"a": 8.684, "b": 11.261, "c": 7.062}, "sites": [["Sb", "4a", 0.1589, 0, 0], ["P", "4a", 0.7316, 0, 0], ["P", "8c", 0.0174, 0.325, 0.4577], ["O", "4b", 0, 0.3778, 0.25], ["O", "8c", 0.0056, 0.1964, 0.0303], ["O", "8c", 0.119, 0.3942, 0.94], ["O", "8c", 0.1674, 0.3747, 0.5334], ["O", "8c", 0.1819, 0.0279, 0.6777]], "relaxed_in": "r²SCAN", "starting_structure": "a guess, made by putting other elements into another crystal's structure, and relaxing or resizing it with learned potentials"}, "values": {"lines_allowed_by_symmetry": 75, "strongest_line_cm-1": 1285, "strongest_line_percent_of_area": 14, "strongest_line_efficiency_1e-9_per_cm_per_sr": 110, "total_efficiency_1e-9_per_cm_per_sr": 770, "lines": [{"frequency_cm-1": 22, "symmetry": "B2", "area_percent_of_strongest": null, "kinetic_energy_and_motion": "O 92%"}, {"frequency_cm-1": 33, "symmetry": "B1", "area_percent_of_strongest": null, "kinetic_energy_and_motion": "O 84%"}, {"frequency_cm-1": 44, "symmetry": "B1", "area_percent_of_strongest": null, "kinetic_energy_and_motion": "Sb 49%, O 39%"}, {"frequency_cm-1": 54, "symmetry": "B1", "area_percent_of_strongest": "<1", "kinetic_energy_and_motion": "O 48%, Sb 39%"}, {"frequency_cm-1": 79, "symmetry": "B2", "area_percent_of_strongest": 8, "kinetic_energy_and_motion": "Sb 81%"}, {"frequency_cm-1": 84, "symmetry": "B1", "area_percent_of_strongest": 21, "kinetic_energy_and_motion": "O 57%, Sb 23%, P 21%"}, {"frequency_cm-1": 96, "symmetry": "B3", "area_percent_of_strongest": 1, "kinetic_energy_and_motion": "O 66%, P 34%"}, {"frequency_cm-1": 97, "symmetry": "A", "area_percent_of_strongest": 7, "kinetic_energy_and_motion": "O 44%, Sb 34%, P 21%"}, {"frequency_cm-1": 111, "symmetry": "B2", "area_percent_of_strongest": 4, "kinetic_energy_and_motion": "O 58%, Sb 22%, P 20%"}, {"frequency_cm-1": 130, "symmetry": "A", "area_percent_of_strongest": 31, "kinetic_energy_and_motion": "O 49%, Sb 30%, P 21%"}, {"frequency_cm-1": 133, "symmetry": "B2", "area_percent_of_strongest": 4, "kinetic_energy_and_motion": "O 76%, P 15%"}, {"frequency_cm-1": 141, "symmetry": "B1", "area_percent_of_strongest": 10, "kinetic_energy_and_motion": "O 66%, P 18%, Sb 17%"}, {"frequency_cm-1": 145, "symmetry": "B3", "area_percent_of_strongest": 1, "kinetic_energy_and_motion": "O 65%, Sb 28%"}, {"frequency_cm-1": 151, "symmetry": "A", "area_percent_of_strongest": 53, "kinetic_energy_and_motion": "O 76%"}, {"frequency_cm-1": 160, "symmetry": "B2", "area_percent_of_strongest": 5, "kinetic_energy_and_motion": "O 53%, Sb 34%"}, {"frequency_cm-1": 162, "symmetry": "B1", "area_percent_of_strongest": 15, "kinetic_energy_and_motion": "O 71%, P 21%"}, {"frequency_cm-1": 175, "symmetry": "B3", "area_percent_of_strongest": 4, "kinetic_energy_and_motion": "O 72%, Sb 16%"}, {"frequency_cm-1": 177, "symmetry": "B2", "area_percent_of_strongest": 2, "kinetic_energy_and_motion": "O 82%"}, {"frequency_cm-1": 182, "symmetry": "B1", "area_percent_of_strongest": 38, "kinetic_energy_and_motion": "O 76%, Sb 21%"}, {"frequency_cm-1": 207, "symmetry": "A", "area_percent_of_strongest": 53, "kinetic_energy_and_motion": "O 88%"}, {"frequency_cm-1": 224, "symmetry": "B3", "area_percent_of_strongest": "<1", "kinetic_energy_and_motion": "O 81%, Sb 16%"}, {"frequency_cm-1": 231, "symmetry": "A", "area_percent_of_strongest": 43, "kinetic_energy_and_motion": "O 81%, P 16%"}, {"frequency_cm-1": 258, "symmetry": "B3", "area_percent_of_strongest": 2, "kinetic_energy_and_motion": "O 95%"}, {"frequency_cm-1": 259, "symmetry": "B2", "area_percent_of_strongest": "<1", "kinetic_energy_and_motion": "O 78%, P 21%"}, {"frequency_cm-1": 263, "symmetry": "B1", "area_percent_of_strongest": 2, "kinetic_energy_and_motion": "O 91%"}, {"frequency_cm-1": 282, "symmetry": "B3", "area_percent_of_strongest": "<1", "kinetic_energy_and_motion": "O 73%, P 24%"}, {"frequency_cm-1": 286, "symmetry": "A", "area_percent_of_strongest": 44, "kinetic_energy_and_motion": "O 85%"}, {"frequency_cm-1": 318, "symmetry": "B3", "area_percent_of_strongest": 2, "kinetic_energy_and_motion": "O 90%"}, {"frequency_cm-1": 323, "symmetry": "B1", "area_percent_of_strongest": 3, "kinetic_energy_and_motion": "O 87%"}, {"frequency_cm-1": 340, "symmetry": "A", "area_percent_of_strongest": 27, "kinetic_energy_and_motion": "O 88%"}, {"frequency_cm-1": 340, "symmetry": "B2", "area_percent_of_strongest": 1, "kinetic_energy_and_motion": "O 90%"}, {"frequency_cm-1": 347, "symmetry": "B3", "area_percent_of_strongest": "<1", "kinetic_energy_and_motion": "O 90%"}, {"frequency_cm-1": 355, "symmetry": "A", "area_percent_of_strongest": 52, "kinetic_energy_and_motion": "O 91%"}, {"frequency_cm-1": 361, "symmetry": "B2", "area_percent_of_strongest": "<1", "kinetic_energy_and_motion": "O 89%"}, {"frequency_cm-1": 382, "symmetry": "B1", "area_percent_of_strongest": 2, "kinetic_energy_and_motion": "O 83%, P 17%"}, {"frequency_cm-1": 396, "symmetry": "B2", "area_percent_of_strongest": "<1", "kinetic_energy_and_motion": "O 86%"}, {"frequency_cm-1": 422, "symmetry": "A", "area_percent_of_strongest": 5, "kinetic_energy_and_motion": "O 95%"}, {"frequency_cm-1": 441, "symmetry": "B1", "area_percent_of_strongest": "<1", "kinetic_energy_and_motion": "O 58%, P 41%"}, {"frequency_cm-1": 456, "symmetry": "B1", "area_percent_of_strongest": 2, "kinetic_energy_and_motion": "O 58%, P 41%"}, {"frequency_cm-1": 458, "symmetry": "B3", "area_percent_of_strongest": "<1", "kinetic_energy_and_motion": "O 69%, P 31%"}, {"frequency_cm-1": 463, "symmetry": "B2", "area_percent_of_strongest": "<1", "kinetic_energy_and_motion": "O 57%, P 42%"}, {"frequency_cm-1": 478, "symmetry": "B3", "area_percent_of_strongest": "<1", "kinetic_energy_and_motion": "O 83%, P 16%"}, {"frequency_cm-1": 480, "symmetry": "B1", "area_percent_of_strongest": "<1", "kinetic_energy_and_motion": "O 74%, P 25%"}, {"frequency_cm-1": 484, "symmetry": "A", "area_percent_of_strongest": 17, "kinetic_energy_and_motion": "O 68%, P 31%"}, {"frequency_cm-1": 508, "symmetry": "A", "area_percent_of_strongest": 18, "kinetic_energy_and_motion": "O 81%, P 19%"}, {"frequency_cm-1": 526, "symmetry": "B2", "area_percent_of_strongest": "<1", "kinetic_energy_and_motion": "O 64%, P 36%"}, {"frequency_cm-1": 527, "symmetry": "B3", "area_percent_of_strongest": "<1", "kinetic_energy_and_motion": "O 71%, P 27%"}, {"frequency_cm-1": 554, "symmetry": "B2", "area_percent_of_strongest": "<1", "kinetic_energy_and_motion": "O 76%, P 23%"}, {"frequency_cm-1": 559, "symmetry": "A", "area_percent_of_strongest": 8, "kinetic_energy_and_motion": "O 71%, P 28%"}, {"frequency_cm-1": 560, "symmetry": "B3", "area_percent_of_strongest": "<1", "kinetic_energy_and_motion": "O 74%, P 25%"}, {"frequency_cm-1": 583, "symmetry": "B1", "area_percent_of_strongest": "<1", "kinetic_energy_and_motion": "O 72%, P 27%"}, {"frequency_cm-1": 676, "symmetry": "B3", "area_percent_of_strongest": "<1", "kinetic_energy_and_motion": "P 50%, O 50%"}, {"frequency_cm-1": 677, "symmetry": "A", "area_percent_of_strongest": 24, "kinetic_energy_and_motion": "O 55%, P 45%"}, {"frequency_cm-1": 702, "symmetry": "B2", "area_percent_of_strongest": "<1", "kinetic_energy_and_motion": "P 51%, O 49%"}, {"frequency_cm-1": 762, "symmetry": "A", "area_percent_of_strongest": 2, "kinetic_energy_and_motion": "P 59%, O 41%"}, {"frequency_cm-1": 762, "symmetry": "B1", "area_percent_of_strongest": "<1", "kinetic_energy_and_motion": "P 59%, O 41%; stretches P–O"}, {"frequency_cm-1": 825, "symmetry": "B2", "area_percent_of_strongest": "<1", "kinetic_energy_and_motion": "P 65%, O 35%; stretches P–O"}, {"frequency_cm-1": 935, "symmetry": "B1", "area_percent_of_strongest": "<1", "kinetic_energy_and_motion": "O 87%; stretches P–O"}, {"frequency_cm-1": 967, "symmetry": "B2", "area_percent_of_strongest": "<1", "kinetic_energy_and_motion": "O 79%, P 21%; stretches P–O"}, {"frequency_cm-1": 982, "symmetry": "B3", "area_percent_of_strongest": "<1", "kinetic_energy_and_motion": "O 79%, P 21%; stretches P–O"}, {"frequency_cm-1": 1004, "symmetry": "A", "area_percent_of_strongest": 33, "kinetic_energy_and_motion": "O 71%, P 29%; stretches P–O"}, {"frequency_cm-1": 1022, "symmetry": "B1", "area_percent_of_strongest": 12, "kinetic_energy_and_motion": "O 68%, P 32%; stretches P–O"}, {"frequency_cm-1": 1064, "symmetry": "B3", "area_percent_of_strongest": "<1", "kinetic_energy_and_motion": "O 95%; stretches P–O"}, {"frequency_cm-1": 1064, "symmetry": "A", "area_percent_of_strongest": 17, "kinetic_energy_and_motion": "O 91%; stretches P–O"}, {"frequency_cm-1": 1084, "symmetry": "B1", "area_percent_of_strongest": 2, "kinetic_energy_and_motion": "O 92%; stretches P–O"}, {"frequency_cm-1": 1089, "symmetry": "B2", "area_percent_of_strongest": "<1", "kinetic_energy_and_motion": "O 75%, P 25%; stretches P–O"}, {"frequency_cm-1": 1090, "symmetry": "B3", "area_percent_of_strongest": "<1", "kinetic_energy_and_motion": "O 70%, P 30%; stretches P–O"}, {"frequency_cm-1": 1108, "symmetry": "B3", "area_percent_of_strongest": "<1", "kinetic_energy_and_motion": "O 79%, P 21%; stretches P–O"}, {"frequency_cm-1": 1128, "symmetry": "A", "area_percent_of_strongest": 24, "kinetic_energy_and_motion": "O 68%, P 32%; stretches P–O"}, {"frequency_cm-1": 1163, "symmetry": "B1", "area_percent_of_strongest": "<1", "kinetic_energy_and_motion": "O 51%, P 49%; stretches P–O"}, {"frequency_cm-1": 1166, "symmetry": "B2", "area_percent_of_strongest": "<1", "kinetic_energy_and_motion": "P 50%, O 50%; stretches P–O"}, {"frequency_cm-1": 1257, "symmetry": "B1", "area_percent_of_strongest": 18, "kinetic_energy_and_motion": "O 57%, P 43%; stretches P–O"}, {"frequency_cm-1": 1260, "symmetry": "B3", "area_percent_of_strongest": 2, "kinetic_energy_and_motion": "O 58%, P 42%; stretches P–O"}, {"frequency_cm-1": 1275, "symmetry": "B2", "area_percent_of_strongest": "<1", "kinetic_energy_and_motion": "O 57%, P 43%; stretches P–O"}, {"frequency_cm-1": 1285, "symmetry": "A", "area_percent_of_strongest": 100, "kinetic_energy_and_motion": "O 58%, P 42%; stretches P–O"}], "optical_modes_by_where_symmetry_allows_them": {"Raman": "18A", "Raman and infrared": "20B1 + 19B2 + 18B3"}, "mean_electronic_permittivity": 3.0}, "ground_state": {"method": "r²SCAN", "program": "dft", "energy_above_hull_meV_per_atom": 9, "magnetic_order": "none"}, "notes_on_the_results": {"notes": ["Its lines under 50 cm⁻¹ aren't counted among the strongest, in the shares or in the efficiencies. They lie close to the laser's own line, and their areas go nearly as the inverse square of an unsure frequency. As calculated, and in percent of the strongest line above 50 cm⁻¹, those areas are 7 at 22, 2 at 33 and under 1 at 44 cm⁻¹.", "In the vibration at 1285 cm⁻¹, with the largest move of an atom taken as 0.1 Å, the first-order changes of length include −0.04 to +0.16 Å for P–O (1.46 to 1.60 Å long, and changing most at 1.46).", "For the three strongest lines above 50 cm⁻¹, the sites with at least 15% of the kinetic energy are: O2 (56%) and P2 (41%) in the A line at 1285 cm⁻¹; O2 (41%) and O1 (15%) in the A line at 151 cm⁻¹; O2 (56%) and O4 (17%) in the A line at 207 cm⁻¹. An element's sites are numbered in the structure's order.", "The polar mode at 44 cm⁻¹ is so soft that a small error in the forces would move it far.", "Polar modes are given at their transverse frequencies, with only the Raman area that is scattered within about 15 cm⁻¹ of those. Their longitudinal and oblique waves scatter at other frequencies, up to 1362 cm⁻¹, and are left out of the lines, the total and the shares.", "The remaining notes are on the crystal's structure and ground state.", "An estimate puts this formula's other structure higher. It rests on a stored DFT result in the DFT code's r²SCAN+rVV10, shifted by a fit to the scale of the DFT code's r²SCAN. Only the shift depends on a structure that a learned potential relaxed."]}, "run_times": {"this_property": ["r²SCAN DFPT Γ-point phonons, permittivity and Born charges with their ground state (26 atoms, 32 k-points, further k-points of its own for the field's response): 86 s on 16 vCPUs (Intel Xeon).", "r²SCAN DFPT Raman tensors and χ⁽²⁾ with their ground state (26 atoms, 3×3×3 k-mesh, further k-points of its own for the field's response): 1.7 min on 16 vCPUs (Intel Xeon).", "Together these used 50 vCPU-minutes."]}}